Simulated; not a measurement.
{"formula": "La3ZnAlSe7", "space_group": "P6_3", "property": "effective masses", "method": {"name": "r²SCAN+rVV10 without spin–orbit coupling or phonons, as the bare bands' conductivity masses, averaged over each edge's carriers at 300 K", "program": "The DFT code and BoltzTraP2 26.3.1", "known_error": "In our tests against HSE06 with spin–orbit coupling, r²SCAN's mean masses were 8% off for the electrons of 12 semiconductors and 13% off for the holes of nine, which were mostly too light."}, "notes": ["A carrier's mass is the harmonic mean over directions.", "The distance to the next band is the least at one k-point, among the states within 0.1 eV of the edge.", "Coordinates of k are in the reciprocal axes of the conventional cell.", "The remaining notes are on the crystal's structure and ground state.", "The gap in r²SCAN+rVV10 is typically 20 to 30% too narrow, by our tests."], "structure": {"cell": {"a": 10.617, "c": 6.369}, "sites": [["La", "6c", 0.1443, 0.3745, 0], ["Zn", "2a", 0, 0, 0.0654], ["Al", "2b", "1/3", "2/3", 0.4145], ["Se", "2b", "1/3", "2/3", 0.7841], ["Se", "6c", 0.0959, 0.5754, 0.27], ["Se", "6c", 0.0995, 0.2544, 0.5329]], "relaxed_in": "r²SCAN+rVV10", "starting_structure": "a guess, made by putting other elements into another crystal's structure, and relaxing or resizing it with learned potentials"}, "values": {"electron_mass_mₑ": 1.0, "electron_masses_by_direction_mₑ": {"in the ab plane": 0.8, "along c": 2.0}, "electron_density_of_states_mass_mₑ": 2.4, "effective_density_of_conduction_states_at_300_K_per_cm3": 9.1e+19, "conduction_bottom_at": "near k = (0.33, 0.33, 0.14)", "distance_to_the_next_conduction_band_eV": 0.14, "hole_mass_mₑ": 1.0, "hole_masses_by_direction_mₑ": {"in the ab plane": 1.7, "along c": 0.57}, "hole_density_of_states_mass_mₑ": 1.3, "effective_density_of_valence_states_at_300_K_per_cm3": 3.6e+19, "valence_top_at": "Γ", "distance_to_the_next_valence_band_eV": 0.01}, "ground_state": {"method": "r²SCAN+rVV10", "program": "dft", "energy_above_hull_meV_per_atom": 1, "magnetic_order": "none"}, "run_times": {"this_property": ["r²SCAN+rVV10 single point with band energies, 6 runs (24 atoms, 36 k-points): from 15 s (bands at 8 k-points) to 3.4 min (bands at 247 k-points) on 16 vCPUs (AMD EPYC), summing to 11 min.", "r²SCAN+rVV10 single point with band energies (24 atoms, 36 k-points, bands at 1 k-point): 31 s on 4 vCPUs (AMD EPYC).", "BoltzTraP2, band interpolation and Boltzmann transport (24 atoms, 7 bands, 351 irreducible k-points): 11 s on 4 vCPUs (Intel Xeon).", "Together these used 2.9 vCPU-hours."]}}